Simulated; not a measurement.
{"material": "P-3m1 CaCd₂As₂(0001) on R-3m Bi₂Te₃(0001)", "family": "junctions of semiconductors and insulators", "design": {"substrate": "Bi2Te3", "film": "CaCd2As2", "fit": 1}, "method": "One abrupt interface between two stoichiometric slabs in vacuum, at 0 K, with the film strained to the substrate. Indices are on the axes of each space group's standard setting. Each crystal was relaxed beforehand in r²SCAN+rVV10 in VASP. The learned potential PET-MAD ranked its faces and endings, and with D3 chose the arrangement, and but for magnetic metals and some other magnets set the film's thinning and inner displacements and each slab's far face, which DFT holds as they are. r²SCAN+rVV10 in our DFT code (PAW, 480 eV, dipole correction) relaxed up to 6 Å on each side of the interface, and the same atoms of each slab alone, for up to three pairs of endings. The values are those of the pair with the highest work of separation less the cost of its two cuts, which is the potential's less what the bare slabs gain in DFT. Band edges are those of the unstrained bulk crystals in HSE06, plus any spin–orbit shift, lined up by the atoms' potentials in each slab's middle, and followed to the interface along any field there. The spin–orbit shifts of Bi₂Te₃ are HSE06's own, on that build. They're how far the whole zone's edges move, against the mean potential, when the coupling is turned on. The spin–orbit shifts of CaCd₂As₂ are from r²SCAN in VASP.", "check_against_measurements": {"summary": "The valence offsets were compared with published measurements on 103 pairs, whatever face was measured, and the conduction offsets on 40, many of them derived from measured gaps. They were 0.91 and 0.93 eV off (root mean square). Half of the valence offsets were within 0.38 eV, but 19 missed by over 1 eV, and the worst by 3.9 eV. Sorted afterwards, those with a face that is said to be made neutral by a partly filled plane, or with a warning of a field, did no better than predicting no change, and those with a gap of over 6 eV were about 1.2 eV off. The work and the dipole are unchecked. About a fifth of the library was added after this comparison: most of its magnets, ordered alloys and semimetals, every crystal of over 24 atoms, and those with Pr, Nd or a noble gas.", "properties": {"valence offset": {"bar": "missed, with a mean error in a change of 0.92 eV, against a bar of 0.35 and 1.76 for predicting no change", "least_change_taken_as_resolved": "0.95 eV"}, "conduction offset": {"bar": "missed, with a mean error in a change of 0.70 eV, against a bar of 0.35 and 1.42 for predicting no change", "least_change_taken_as_resolved": "0.95 eV"}}}, "known_limit": "Our DFT code often warns that a k-mesh, which is shifted off Γ, lacks the crystal's symmetry. For 107 bulk crystals with that warning, the HSE06 gaps were within 0.1 eV of VASP's. Its effect on the slabs is untested.", "warnings": ["Nothing tests how far the two crystals would react in time, or whether this interface could be grown. Other faces, endings or oxygen contents can give very different values."], "caution": "Some of these results are doubtful; see the notes after them.", "substrate": {"formula": "Bi2Te3", "space_group": "R-3m", "lattice_lengths_A": [4.393, 4.393, 31.582], "face": "(0001)", "cells_in_the_ending": 1, "outer_planes_before_relaxing": "Te, Bi at 1.7 Å", "on_the_relaxed_bare_face": "each element's outermost atom lies at a depth of 0.0 Å for Te and 1.7 Å for Bi", "hse06_gap_eV": 0.08, "r2scan_rvv10_gap_without_spin_orbit_coupling_eV": 0.72, "spin_orbit_coupling_included": true, "bare_ionisation_energy_eV": 5.3, "bare_electron_affinity_eV": 5.21}, "film": {"formula": "CaCd2As2", "space_group": "P-3m1", "lattice_lengths_A": [4.398, 4.398, 7.155], "face": "(0001)", "cells_in_the_ending": 1, "outer_planes_before_relaxing": "Cd, As at 0.9 Å, Ca at 2.6 Å", "on_the_relaxed_bare_face": "each element's outermost atom lies at a depth of 0.0 Å for Cd, 0.6 Å for As and 2.4 Å for Ca", "note": "The lattice lengths are the unstrained crystal's, and the bare levels the strained film's.", "hse06_gap_eV": 0.91, "r2scan_rvv10_gap_without_spin_orbit_coupling_eV": 0.77, "spin_orbit_coupling_included": true, "bare_ionisation_energy_eV": 4.21, "bare_electron_affinity_eV": 3.3}, "fit": "1 cell of CaCd₂As₂(0001) on 1 of Bi₂Te₃(0001), with [1-210] along [1-210], in 16.7 Å² and 35 atoms; the film is strained by −0.1% and −0.1% in the plane and +0.1% along its normal", "values": {"valence_offset_eV": null, "conduction_offset_eV": null, "work_of_separation_J_per_m2": 0.46, "shortest_distance_across_A": 3.01, "interface_dipole_eV": null, "alignment": null}, "standard_errors": {"valence_offset_eV": null, "conduction_offset_eV": null, "interface_dipole_eV": null}, "definitions": {"valence_offset_eV": "The film's valence edge less the substrate's.", "conduction_offset_eV": "The film's conduction edge less the substrate's.", "work_of_separation_J_per_m2": "The energy to part the interface into two relaxed slabs, with the film still strained.", "shortest_distance_across_A": "The shortest distance between an atom of the substrate and one of the film.", "interface_dipole_eV": "How far joining raises the film's levels against the substrate's, from where a common vacuum level puts them.", "standard_errors": "Rough allowances for tied endings, a field in a slab, charge in r²SCAN's bands or a semimetal's gap on the k-mesh. They aren't statistical, and leave out the method's own error."}, "search": ["the learned potential PET-MAD, with D3's dispersion, relaxed 32 placings, and has a work of separation of 0.61 J/m² for this one", "Bi₂Te₃ ends, before relaxing and in one cell of its face, in Te, Bi at 1.7 Å", "CaCd₂As₂ ends, before relaxing and in one cell of its face, in Cd, As at 0.9 Å, Ca at 2.6 Å"], "other_endings": [], "bonding": "shortest distance across 3.01 Å (Cd–Te, the film's atom first); contacts within 1.17 times their covalent radii and 0.7 Å of both atoms' shortest: Cd–Te 6.0 per nm² at 3.01 Å", "structure": {"cell_A": [[4.393, 0.0, 0.0], [-2.197, 3.805, 0.0], [0.0, 0.0, 71.68]], "symbols": "Te Bi Te Bi Te Te Bi Te Bi Te Te Bi Te Bi Te Cd As Ca As Cd Cd As Ca As Cd Cd As Ca As Cd Cd As Ca As Cd", "substrate_atoms": 15, "positions_from_the_learned_potential_A": [[0.01, 0.0, 6.92], [2.2, 1.27, 8.63], [0.0, 2.54, 10.69], [0.0, 0.0, 12.73], [2.2, 1.27, 14.45], [0.0, 2.54, 17.46], [2.2, 3.8, 19.18], [2.2, 1.27, 21.22], [0.0, 2.54, 23.25], [2.2, 3.8, 24.97], [2.2, 1.27, 27.99], [-0.0, 2.54, 29.7], [2.19, 3.8, 31.78], [2.19, 1.26, 33.8], [-0.01, 2.53, 35.51], [4.38, 0.0, 64.76], [-0.01, 2.54, 64.19], [2.19, 1.27, 62.38], [4.39, 0.0, 60.7], [-0.01, 2.54, 59.79], [4.39, 0.0, 57.88], [-0.01, 2.54, 56.94], [2.19, 1.27, 55.25], [4.39, 0.0, 53.56], [-0.01, 2.54, 52.63], [4.39, 0.0, 50.72], [-0.01, 2.54, 49.78], [2.19, 1.27, 48.09], [4.39, 0.0, 46.4], [-0.01, 2.54, 45.46], [4.39, 0.0, 43.55], [-0.01, 2.54, 42.67], [2.18, 1.27, 40.92], [4.38, 0.0, 39.24], [-0.01, 2.54, 38.48]], "relaxed_positions_A": [[0.01, 0.0, 6.92], [2.2, 1.27, 8.63], [0.0, 2.54, 10.69], [0.0, 0.0, 12.73], [2.2, 1.27, 14.45], [0.0, 2.54, 17.46], [2.2, 3.8, 19.18], [2.2, 1.27, 21.22], [0.0, 2.54, 23.25], [2.2, 3.8, 24.97], [2.2, 1.27, 27.99], [0.0, 2.54, 29.7], [2.19, 3.8, 31.76], [2.19, 1.27, 33.77], [-0.01, 2.53, 35.49], [4.38, 0.0, 64.78], [-0.01, 2.54, 64.21], [2.18, 1.28, 62.4], [4.38, 0.0, 60.72], [-0.01, 2.54, 59.81], [4.38, 0.0, 57.9], [-0.01, 2.54, 56.96], [2.19, 1.27, 55.27], [4.38, 0.0, 53.58], [-0.01, 2.54, 52.64], [4.38, 0.0, 50.74], [-0.01, 2.54, 49.8], [2.19, 1.27, 48.11], [4.38, 0.0, 46.42], [-0.01, 2.54, 45.48], [4.38, 0.0, 43.57], [-0.01, 2.54, 42.66], [2.19, 1.27, 40.95], [4.39, 0.0, 39.23], [-0.01, 2.54, 38.49]], "largest_force_eV_per_A": 0.018}, "notes_on_the_results": {"warnings": ["Spin–orbit coupling may close or invert Bi₂Te₃'s gap, so its edges may be out by a few tenths of an eV.", "The comparison with measurements had no search of the whole zone, and took every spin–orbit shift from r²SCAN, so it doesn't test how the edges of Bi₂Te₃ are found here."], "why_null": "Values of valence_offset_eV, conduction_offset_eV, interface_dipole_eV and alignment that aren't known to be sound are left out."}, "run_times": ["structure search with the learned potential PET-MAD and D3 (35 atoms): 80 s on 16 vCPUs (AMD EPYC).", "r²SCAN+rVV10 potentials and edges of a bulk crystal in our DFT code, 2 runs (5 atoms): 4 to 7 s each on 16 vCPUs (AMD EPYC).", "HSE06 band edges of a bulk crystal in our DFT code, 2 runs (5 atoms): 9 to 10 s each on 16 vCPUs (AMD EPYC).", "r²SCAN+rVV10 relaxation of a slab in our DFT code, 3 runs (15 to 35 atoms): 18 to 116 s each on 16 vCPUs (AMD EPYC, Intel Xeon).", "r²SCAN+rVV10 single point of a slab in our DFT code, 3 runs (15 to 35 atoms): 15 to 43 s each on 16 vCPUs (AMD EPYC).", "HSE06 band edges of Bi₂Te₃, at listed points and over the zone, in our DFT code (5 atoms): 14 s on 16 vCPUs (AMD EPYC).", "HSE06 band edges of Bi₂Te₃ over the zone, without and with spin–orbit coupling, each started from r²SCAN, in our DFT code (5 atoms): 174 s on 16 vCPUs (Intel Xeon).", "HSE06 band edges of CaCd₂As₂, at listed points and over the zone, in our DFT code (5 atoms): 16 s on 16 vCPUs (AMD EPYC)."]}